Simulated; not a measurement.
{"reaction": "RuCl4 + H2O2 → Ru(OOH)Cl3 + HCl", "what": "Protolysis in the gas: the OOH of H2O2 takes the place of Cl on Ru, and that leaves with its H.", "about": "One reaction of two uncharged molecules in the gas. The first is a precursor for atomic layer or chemical vapour deposition, a fragment of one or the product of its earlier exchanges, and the other a co-reactant, etchant, by-product or radical that it may meet. Such reactions run where doses overlap, and are only analogues of those on a surface. The reaction was listed by rule, so the same pair may react faster in another way, and its molecules may never have been made. Each is taken as a monomer, though some, such as BH3 and many of Al's, dimerise. Formulas show which atoms are joined, and no multiple bonds.", "method": {"program": "PySCF 2.15.1, in Gaussian basis sets with density fitting. Elements beyond Kr have scalar-relativistic core potentials, and lighter ones no relativity.", "search": "The learned potential OrbMol-v2 searched each molecule's shapes, conformers and spins. It sought the path from random guesses with the bonds half made, and by drawing the free molecules together, and followed each saddle down on both sides. Isomers of one complex are taken to interconvert freely.", "structures": "The lowest few forms of each molecule and the lowest path's saddles were relaxed in ωB97X-D3(BJ), in def2-TZVP with def2-SVP on C and H. So were that path's intermediates, and the reactants' complex and the deepest one where the potential binds them by over 34 kJ/mol, in one whole spin. That functional also gave the harmonic vibrations (by finite differences), the dipoles, the Mayer bond orders and the Hirshfeld charges, whose free atoms are spherical, spin-restricted Hartree–Fock ones.", "energies": "Single points on those structures in def2-TZVPD, with no counterpoise correction. ωB97M-V is the main method, and each molecule has the spin that is lowest in it. Open shells are unrestricted, and so is a singlet saddle, pair's complex or molecule with a partly filled d shell, where ωB97X-D3(BJ) finds that lower. Those states were tested for stability only in that functional, from which the others start. The d⁰ molecules of Cr, Ru and Os were tested too, unless a doubt says otherwise, but are taken as open shells only where all four functionals prefer that by 8 kJ/mol or more, since exact exchange favours it. Other singlet molecules are restricted and untested. r²SCAN has no exact exchange, and usually puts barriers too low. Spin–orbit coupling is left out, but for the levels of free O, OH and halogen atoms, which are from separate first-order PBE0 runs in our DFT code.", "CCSD(T)": "On restricted Hartree–Fock orbitals with a frozen core, in def2-TZVPP, plus MP2's change on going to def2-QZVPP. It isn't extrapolated to a complete basis. Transition metals' outer s and p shells, and the d shells of Ga to Br and In to I, are correlated in these valence bases with no counterpoise correction, which overbinds their saddles and complexes (by up to 26 kJ/mol, or 39%, in a few tests in MP2).", "thermal_terms": "Ideal gases at 1 bar, of rigid rotors with unscaled harmonic vibrations, each in one conformer. The entropy of modes under about 100 cm⁻¹ is damped by Grimme's formula. All the methods share these terms.", "rates": "Transition-state theory from the free reactants over each saddle, with Eckart's tunnelling. That is in series with their meeting, as hard spheres 5 Å across, and with the products' parting, by detailed balance with such a meeting (or for a single product, with its falling apart at kT/h). They're forward rates, in the limit of high pressure, with any complex in a steady state. An error of 10 kJ/mol changes one eightfold at 300 °C. The shared entropies' error can be tenfold too, and isn't in the spread."}, "known_errors": ["Against measurements on small molecules, ωB97M-V missed three of our five marks. Its reaction enthalpies are off by 7 kJ/mol on average (8%) in 27 cases with no transition metal, which passed, and by 20 (24%) in 14 with one, which missed. Its 16 rates of abstraction are off threefold on average, which passed. Its 12 other rates are off twentyfold, and their changes between like cases by 106%, which missed. The worst are its only two of transition metals: Ti(NMe2)4 with NH3 is ten million times too slow, for no known reason, and Fe(CO)4 with H2, which changes spin, 20,000 times too fast. Its 20 activation energies are off by 7 kJ/mol (42%), which missed. In that order CCSD(T), which lacks that Ti case, is off by 6%, 16%, elevenfold, eightfold and 21%. Four more cases have no calculated rate. Nearly all the rates are of silanes and germanes, and none is of Mo, W, Ru, Rh or Ir, nor of an exchange between centres, a silylation, an addition to an oxo or a transfer of O.", "In 47 random cases with a rate, most of them small, a separate search from other random starts gave one over ten times higher in 1 (2%), by 300,000 times, and over ten times lower in 2.", "DFT refines only the potential's lowest saddle for a stage, unless that fails. "], "molecules": {"RuCl4": {"spin": "singlet", "other_spins_over_it_kJ_mol": {"quintet": {"ωB97M-V": 25.2, "PW6B95-D3(BJ)": 20.9, "PBE0-D3(BJ)": 6.1, "r²SCAN-D4": -11.8}, "triplet": {"ωB97M-V": 33.0, "PW6B95-D3(BJ)": 28.4, "PBE0-D3(BJ)": 22.0, "r²SCAN-D4": 18.0}}, "reacting_bonds": ["Ru–Cl 2.16 Å, order 1.10"], "charges_e": ["Ru +0.51"], "dipole_D": 0.01, "symmetry_number": 12}, "H2O2": {"spin": "singlet", "reacting_bonds": ["H–O 0.97 Å, order 0.98"], "dipole_D": 1.85, "symmetry_number": 2}, "Ru(OOH)Cl3": {"spin": "singlet", "other_spins_over_it_kJ_mol": {"triplet": {"ωB97M-V": 23.1, "PW6B95-D3(BJ)": 15.9, "PBE0-D3(BJ)": 11.4, "r²SCAN-D4": 4.4}}, "reacting_bonds": ["Ru–O 1.80 Å, order 0.99; summed over that group's 2 donor atoms, 1.20"], "charges_e": ["Ru +0.55"], "dipole_D": 3.36, "symmetry_number": 1}, "HCl": {"spin": "singlet", "reacting_bonds": ["H–Cl 1.28 Å, order 0.99"], "dipole_D": 1.26, "symmetry_number": 1}}, "reaction_enthalpy_at_298_K_kJ_mol": {"ωB97M-V": -6.0, "PW6B95-D3(BJ)": 0.8, "PBE0-D3(BJ)": -1.6, "r²SCAN-D4": -19.8, "CCSD(T)": -9.3, "range": "20.6 kJ/mol, of values near zero", "signs": "too near zero to tell"}, "of_which_zero_point_kJ_mol": -8.5, "reaction_entropy_at_298_K_J_mol_K": -4.7, "ωB97M-V_reaction_free_energy_at_1_bar_kJ_mol": {"100 °C": -4.4, "200 °C": -4.2, "300 °C": -4.2, "400 °C": -4.4}, "paths": [{"whole_spin": "singlet", "tries": 232, "path": "The lowest found. A lower one may exist.", "stages": [{"saddle_between": "the reactants' complex and the products' complex, by descents in DFT", "imaginary_mode_cm-1": "910i", "enthalpy_over_the_free_reactants_at_298_K_kJ_mol": {"ωB97M-V": 18.8, "PW6B95-D3(BJ)": 21.2, "PBE0-D3(BJ)": 11.9, "r²SCAN-D4": -12.3, "range": "33.5 kJ/mol, 209% of their mean size", "signs": "differ"}, "of_which_zero_point_kJ_mol": -5.5, "entropy_at_298_K_J_mol_K": -167.9, "parting": ["Ru–Cl 2.47 Å, order 0.59", "H–O 1.28 Å, order 0.37"], "forming": ["Ru–O 2.03 Å, order 0.54; summed over that group's 2 donor atoms, 0.87", "H–Cl 1.51 Å, order 0.57"], "charge_on_the_first_reactants_atoms_e": -0.14, "spin_on_them": 0.0, "structure_Å": "Ru 0.00 0.00 0.00; Cl 0.31 2.16 -0.05; Cl -1.80 0.23 1.68; Cl 1.17 -0.35 -1.88; Cl 1.43 -0.77 1.45; O -1.10 -1.81 -0.51; H -0.71 -2.06 -1.38; O -1.75 -0.57 -0.84; H -2.21 -0.28 0.32"}], "lowest_complexes_found": [{"what": "the reactants' complex", "enthalpy_over_the_free_reactants_at_298_K_kJ_mol": {"ωB97M-V": -53.9, "PW6B95-D3(BJ)": -47.6, "PBE0-D3(BJ)": -49.1, "r²SCAN-D4": -55.5, "range": "7.9 kJ/mol, 15% of their mean size", "signs": "agree"}, "entropy_at_298_K_J_mol_K": -152.4, "parting": ["Ru–Cl 2.19 Å, order 1.00", "H–O 0.98 Å, order 0.94"], "forming": ["Ru–O 2.25 Å, order 0.30; summed over that group's 2 donor atoms, 0.33", "H–Cl 2.27 Å, order 0.07"], "charge_on_the_first_reactants_atoms_e": -0.1}]}], "rates": {"°C": [100, 200, 300, 400], "log10_rate_constant_cm3_per_molecule_and_s": {"ωB97M-V": [-17.5, -16.8, -16.3, -15.9], "PW6B95-D3(BJ)": [-17.9, -17.1, -16.5, -16.1], "PBE0-D3(BJ)": [-16.6, -16.1, -15.7, -15.3], "r²SCAN-D4": [-13.4, -13.5, -13.6, -13.5], "range": [4.5, 3.6, 2.9, 2.6]}, "ωB97M-V_log10_chance_per_collision": [-8.1, -7.5, -7.0, -6.6], "ωB97M-V_limited_at_300_°C_by": "a saddle", "ωB97M-V_tunnelling_factor_at_the_highest_saddle": [1.8, 1.4, 1.3, 1.2]}, "doubts": ["Some of these results are doubtful; see the notes after them."], "notes_on_the_results": {"doubts": ["RuCl4 is lower as a quintet in r²SCAN-D4 (12 kJ/mol), but every method's values are for the singlet.", "The singlet saddle mixes spins (⟨S²⟩ is 0.68 in ωB97M-V, for 0), so one determinant describes it poorly, and nothing was projected out.", "On the potential the singlet saddle's descent towards the reactants stops in a strained form, about 41 kJ/mol over them. The way between the two wasn't sought, so the barrier may be higher."]}, "run_times": ["search over shapes, conformers and spins, with the learned potential OrbMol-v2, 4 runs (2 to 7 atoms): 10 to 48 s each on 4 vCPUs (AMD EPYC, Intel Xeon).", "ωB97X-D3(BJ) relaxations and vibrations, and single points in four functionals, in PySCF, 2 runs (5 to 7 atoms): 3,400 to 3,776 s each on 16 vCPUs (AMD EPYC).", "ωB97X-D3(BJ) relaxations and vibrations, and single points in four functionals, in PySCF, 2 runs (2 to 4 atoms): 8 to 23 s each on 4 vCPUs (AMD EPYC).", "search for a reaction's path, with the learned potential OrbMol-v2, 2 runs (9 atoms): 267 to 318 s each on 16 vCPUs (AMD EPYC).", "ωB97X-D3(BJ) saddle search and vibrations, and single points in four functionals, in PySCF (9 atoms): 3,972 s on 8 vCPUs (AMD EPYC).", "ωB97X-D3(BJ) relaxation of a complex, its vibrations, and single points in four functionals, in PySCF (9 atoms): 908 s on 8 vCPUs (AMD EPYC).", "CCSD(T) in a triple-zeta basis, and MP2 in that and a quadruple-zeta one, in PySCF (5 atoms): 392 s on 8 vCPUs (AMD EPYC).", "CCSD(T) in a triple-zeta basis, and MP2 in that and a quadruple-zeta one, in PySCF, 2 runs (2 to 4 atoms): 4 to 10 s each on 4 vCPUs (AMD EPYC).", "CCSD(T) in a triple-zeta basis, and MP2 in that and a quadruple-zeta one, in PySCF (7 atoms): 842 s on 16 vCPUs (AMD EPYC)."]}